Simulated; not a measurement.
{"formula": "Rb5PTe", "space_group": "P4/mmm", "property": "effective masses", "method": {"name": "r²SCAN+rVV10 without spin–orbit coupling or phonons, as the bare bands' conductivity masses, averaged over each edge's carriers at 300 K", "program": "The DFT code and BoltzTraP2 26.3.1", "known_error": "In our tests against HSE06 with spin–orbit coupling, r²SCAN's mean masses were 8% off for the electrons of 12 semiconductors and 13% off for the holes of nine, which were mostly too light."}, "notes": ["A carrier's mass is the harmonic mean over directions.", "The distance to the next band is the least at one k-point, among the states within 0.1 eV of the edge."], "caution": "The crystal's structure or ground state is in some doubt; see the notes after the results.", "values": {"electron_mass_mₑ": 0.23, "electron_masses_by_direction_mₑ": {"in the ab plane": 0.22, "along c": 0.25}, "electron_density_of_states_mass_mₑ": 0.22, "effective_density_of_conduction_states_at_300_K_per_cm3": 2.6e+18, "conduction_bottom_at": "Γ", "distance_to_the_next_conduction_band_eV": 0.77, "hole_mass_mₑ": 1.0, "hole_masses_by_direction_mₑ": {"in the ab plane": 0.83, "along c": 1.9}, "hole_density_of_states_mass_mₑ": 1.0, "effective_density_of_valence_states_at_300_K_per_cm3": 2.5e+19, "valence_top_at": "M", "distance_to_the_next_valence_band_eV": 0.36}, "structure": {"cell": {"a": 5.719, "c": 8.826}, "sites": [["Rb", "1a", 0, 0, 0], ["Rb", "4i", 0, 0.5, 0.295], ["P", "1b", 0, 0, 0.5], ["Te", "1c", 0.5, 0.5, 0]], "relaxed_in": "r²SCAN+rVV10", "starting_structure": "a guess, made by putting other elements into another crystal's structure, and relaxing or resizing it with learned potentials"}, "ground_state": {"method": "r²SCAN+rVV10", "program": "dft", "energy_above_hull_meV_per_atom": 0, "magnetic_order": "none"}, "notes_on_the_results": {"notes": ["The remaining notes are on the crystal's structure and ground state.", "In r²SCAN+rVV10, a gap as narrow as this crystal's is often half the real one, or less."]}, "run_times": {"this_property": ["r²SCAN+rVV10 single point with band energies, 2 runs (7 atoms, 72 k-points): 13 s (bands at 30 k-points) and 13 s (bands at 29 k-points) on 4 vCPUs (Intel Xeon).", "r²SCAN+rVV10 single point with band energies, 4 runs (7 atoms, 72 k-points): from 6 s (bands at 75 k-points) to 19 s (bands at 320 k-points) on 16 vCPUs (Intel Xeon), summing to 49 s.", "BoltzTraP2, band interpolation and Boltzmann transport (7 atoms, 3 bands, 296 irreducible k-points): 12 s on 4 vCPUs (Intel Xeon).", "Together these used 16 vCPU-minutes."]}}